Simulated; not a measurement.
{"material": "Pm-3m HfRu(110) on Cmcm YBO₃(100)", "family": "metals on semiconductors and insulators", "design": {"substrate": "YBO3", "film": "HfRu", "fit": 1}, "method": "One abrupt interface between two stoichiometric slabs in vacuum, at 0 K, with the film strained to the substrate. Indices are on the axes of each space group's standard setting. Each crystal was relaxed beforehand in r²SCAN+rVV10 in VASP. The learned potential PET-MAD ranked its faces and endings, and with D3 chose the arrangement, and but for magnetic metals and some other magnets set the film's thinning and inner displacements and each slab's far face, which DFT holds as they are. r²SCAN+rVV10 in our DFT code (PAW, 480 eV, dipole correction) relaxed up to 6 Å on each side of the interface, and the same atoms of each slab alone, for up to three pairs of endings. The values are those of the pair with the highest work of separation less the cost of its two cuts, which is the potential's less what the bare slabs gain in DFT. Band edges are those of the unstrained bulk crystals in HSE06, plus any spin–orbit shift from r²SCAN in VASP, lined up by the atoms' potentials in each slab's middle, and followed to the interface along any field there.", "check_against_measurements": {"summary": "The barriers were compared with published measurements on 249 pairs, whatever face was measured and with a pair's two barriers related by its measured gap, and were 0.45 eV off for electrons and 0.53 for holes (root mean square), with the largest misses on wide gaps. Their differences between two substrates under one metal beat predicting none, though for electrons only narrowly without the gaps of over 5 eV, but those between two metals on one substrate didn't: they were 0.44 eV off against 0.38, though 70% of those measured at 0.2 eV or more had the right sign. The works were compared with those of 62 pairs, mostly from liquid drops on ceramics or glass and then raised by 28% (the median by which the solid metals' calculated surface energies exceed their liquids' measured surface tensions), and were 0.76 J/m² too high on average, most of all on nitrides, SiC and diamond, and their differences were worse than predicting none (1.04 against 0.54 J/m²). The dipole is unchecked. Where two metals' barriers were calculated to differ by 0.65 eV or more, the measured difference was typically a third of that, so a ranking of metals is the calculation's, and may not hold in real contacts. The 25 electron barriers that were calculated at 0.6 eV or less, with 1.5 eV or more for holes, were 0.5 eV too low on average. About a fifth of the library was added after this comparison: most of its magnets, ordered alloys and semimetals, every crystal of over 24 atoms, and those with Pr, Nd or a noble gas. Eleven electron barriers with those metals, seven of them Cr's, were then 0.77 eV off, or 0.43 without Cr on BN, which was 2.2 eV too low. Three more were stopped unfinished.", "properties": {"electron barrier": {"bar": "missed, with an error in a change of substrate of 0.63 eV, against a bar of 0.40 and 1.31 for predicting no change", "least_change_taken_as_resolved": "0.65 eV"}, "hole barrier": {"bar": "missed, with an error in a change of substrate of 0.80 eV, against a bar of 0.40 and 1.71 for predicting no change", "least_change_taken_as_resolved": "0.8 eV"}}, "failed": {"a barrier's change between two metals on one substrate": "an error of 0.44 eV, against a bar of 0.40 and 0.38 for predicting no change", "work of separation": "an error in a change of 1.04 J/m², against a bar of 0.45 and 0.54 for predicting no change"}}, "known_limit": "Against measurements of liquid metals on crystals with a gap, this method's works of separation did worse than predicting no change. They are those of ideal, clean faces, and can be many times the measured ones, above all on diamond, SiC and nitrides. Our DFT code often warns that a k-mesh, which is shifted off Γ, lacks the crystal's symmetry. For 107 bulk crystals with that warning, the HSE06 gaps were within 0.1 eV of VASP's. Its effect on the slabs is untested.", "warnings": ["Only those faces of YBO₃ that have small cells were tried, so it may have one of lower energy.", "Nothing tests how far the two crystals would react in time, or whether this interface could be grown. Other faces, endings or oxygen contents can give very different values."], "substrate": {"formula": "YBO3", "space_group": "Cmcm", "lattice_lengths_A": [11.308, 6.519, 8.816], "face": "(100)", "cells_in_the_ending": 1, "outer_planes_before_relaxing": "Y₂O₄, B₂O₂ at 0.7 Å, Y₂B₂O₆ at 2.0 Å", "on_the_relaxed_bare_face": "each element's outermost atom lies at a depth of 0.0 Å for O, 0.3 Å for Y and 0.6 Å for B", "hse06_gap_eV": 7.12, "r2scan_rvv10_gap_without_spin_orbit_coupling_eV": 5.88, "spin_orbit_coupling_included": true, "bare_ionisation_energy_eV": 7.07, "bare_electron_affinity_eV": -0.05}, "film": {"formula": "HfRu", "space_group": "Pm-3m", "lattice_lengths_A": [3.219, 3.219, 3.219], "face": "(110)", "cells_in_the_ending": 1, "outer_planes_before_relaxing": "HfRu, HfRu at 2.3 Å", "on_the_relaxed_bare_face": "each element's outermost atom lies at a depth of 0.0 Å for Hf and 0.2 Å for Ru", "note": "The lattice lengths are the unstrained crystal's, and the bare levels the strained film's.", "bare_work_function_eV": 4.53}, "fit": "4 cells of HfRu(110) on 1 of YBO₃(100), with [001] along [010], in 57.5 Å² and 168 atoms; the film is strained by +1.2% and −3.2% in the plane and +1.4% along its normal", "values": {"electron_barrier_eV": 2.15, "hole_barrier_eV": 4.96, "work_of_separation_J_per_m2": 1.73, "shortest_distance_across_A": 2.32, "interface_dipole_eV": 2.42}, "standard_errors": {}, "definitions": {"electron_barrier_eV": "The substrate's conduction edge less the Fermi level.", "hole_barrier_eV": "The Fermi level less the substrate's valence edge.", "work_of_separation_J_per_m2": "The energy to part the interface into two relaxed slabs, with the film still strained.", "shortest_distance_across_A": "The shortest distance between an atom of the substrate and one of the film.", "interface_dipole_eV": "How far joining raises the film's levels against the substrate's, from where a common vacuum level puts them."}, "search": ["the learned potential PET-MAD, with D3's dispersion, relaxed 32 placings, and has a work of separation of 2.07 J/m² for this one", "YBO₃ ends, before relaxing and in one cell of its face, in Y₂O₄, B₂O₂ at 0.7 Å, Y₂B₂O₆ at 2.0 Å", "HfRu ends, before relaxing and in one cell of its face, in HfRu, HfRu at 2.3 Å"], "other_endings": [], "bonding": "shortest distance across 2.32 Å (Hf–O, the film's atom first); contacts within 1.17 times their covalent radii and 0.7 Å of both atoms' shortest: Hf–O 7.0 per nm² at 2.32–2.33 Å, Hf–B 3.5 per nm² at 2.79 Å, Ru–Y 7.0 per nm² at 2.90 Å, Hf–Y 7.0 per nm² at 3.32–3.33 Å", "structure": {"cell_A": [[6.519, 0.0, 0.0], [0.0, 8.816, 0.0], [0.0, 0.0, 48.0]], "symbols": "O O O O Y Y B B O O Y Y B B O O O O O O O O B B Y Y O O O O O O O O Y Y B B O O Y Y B B O O O O O O O O B B Y Y O O O O O O O O Y Y B B O O Y Y B B O O O O O O O O B B Y Y O O O O O O O O Y Y B B O O Y Y B B O O O O O O O O B B Y Y O O O O Hf Ru Hf Ru Hf Ru Hf Ru Hf Ru Hf Ru Hf Ru Hf Ru Hf Ru Hf Ru Hf Ru Hf Ru Hf Ru Hf Ru Hf Ru Hf Ru Hf Ru Hf Ru Hf Ru Hf Ru Hf Ru Hf Ru Hf Ru Hf Ru", "substrate_atoms": 120, "positions_from_the_learned_potential_A": [[4.48, 5.33, 6.64], [4.48, 7.89, 6.64], [2.04, 3.49, 6.64], [2.04, 0.92, 6.64], [6.52, 0.0, 6.97], [0.0, 4.41, 6.97], [1.79, 2.2, 7.21], [4.73, 6.61, 7.2], [0.22, 2.2, 7.38], [6.3, 6.61, 7.38], [3.26, 0.0, 8.43], [3.26, 4.41, 8.44], [0.53, 6.61, 8.68], [5.99, 2.2, 8.68], [4.06, 6.61, 8.58], [2.46, 2.2, 8.58], [1.22, 7.89, 8.68], [5.3, 0.93, 8.67], [5.3, 3.49, 8.67], [1.22, 5.34, 8.68], [6.16, 6.61, 9.85], [0.36, 2.2, 9.85], [4.64, 6.61, 9.98], [1.88, 2.2, 9.98], [6.52, 8.82, 10.6], [0.0, 4.41, 10.6], [2.23, 3.45, 10.6], [2.22, 0.96, 10.6], [4.29, 5.37, 10.6], [4.29, 7.85, 10.6], [1.03, 5.36, 12.3], [1.03, 7.86, 12.3], [5.49, 3.45, 12.3], [5.49, 0.95, 12.3], [3.26, 0.0, 12.36], [3.26, 4.41, 12.36], [5.13, 2.2, 12.92], [1.39, 6.61, 12.92], [3.63, 2.2, 13.05], [2.89, 6.61, 13.05], [0.0, 0.0, 14.28], [0.0, 4.41, 14.28], [3.76, 6.61, 14.28], [2.76, 2.2, 14.28], [0.77, 6.61, 14.28], [5.75, 2.2, 14.28], [4.47, 7.88, 14.28], [2.05, 0.94, 14.28], [2.05, 3.47, 14.28], [4.47, 5.34, 14.28], [2.89, 6.61, 15.51], [3.63, 2.2, 15.51], [1.39, 6.61, 15.65], [5.13, 2.2, 15.65], [3.26, 0.0, 16.21], [3.26, 4.41, 16.21], [5.49, 3.45, 16.27], [5.49, 0.95, 16.27], [1.03, 5.36, 16.27], [1.03, 7.86, 16.27], [4.29, 5.36, 17.95], [4.29, 7.86, 17.95], [2.23, 3.45, 17.95], [2.23, 0.95, 17.95], [0.0, 0.0, 18.01], [0.0, 4.41, 18.01], [1.87, 2.2, 18.57], [4.65, 6.61, 18.57], [0.37, 2.2, 18.71], [6.15, 6.61, 18.71], [3.26, 0.0, 19.94], [3.26, 4.41, 19.94], [0.5, 6.61, 19.94], [6.02, 2.2, 19.94], [4.03, 6.61, 19.94], [2.49, 2.2, 19.94], [1.21, 7.88, 19.94], [5.31, 0.94, 19.94], [5.31, 3.47, 19.94], [1.21, 5.34, 19.94], [6.15, 6.61, 21.17], [0.37, 2.2, 21.17], [4.65, 6.61, 21.3], [1.87, 2.2, 21.3], [0.0, 0.0, 21.87], [0.0, 4.41, 21.87], [2.23, 3.45, 21.92], [2.23, 0.95, 21.92], [4.29, 5.36, 21.92], [4.29, 7.86, 21.92], [1.03, 5.36, 23.67], [1.03, 7.87, 23.67], [5.49, 3.46, 23.67], [5.49, 0.95, 23.67], [3.26, 8.81, 23.61], [3.26, 4.41, 23.61], [5.12, 2.2, 24.26], [1.4, 6.61, 24.26], [3.61, 2.2, 24.39], [2.9, 6.61, 24.39], [0.0, 0.0, 25.62], [6.52, 4.41, 25.62], [3.77, 6.61, 25.58], [2.74, 2.2, 25.58], [0.78, 6.61, 25.65], [5.74, 2.2, 25.65], [4.47, 7.88, 25.62], [2.04, 0.94, 25.62], [2.05, 3.47, 25.62], [4.47, 5.35, 25.62], [2.89, 6.61, 26.86], [3.62, 2.2, 26.86], [1.4, 6.61, 26.99], [5.11, 2.2, 26.99], [3.26, 8.81, 27.38], [3.26, 4.41, 27.38], [5.53, 3.41, 27.67], [5.52, 0.99, 27.66], [0.99, 5.4, 27.67], [0.99, 7.83, 27.67], [6.51, 0.01, 41.36], [1.63, 2.21, 41.11], [6.51, 2.21, 39.02], [1.62, 0.0, 38.96], [6.51, 0.01, 36.66], [1.62, 2.21, 36.66], [6.5, 2.21, 34.34], [1.61, 0.01, 34.34], [6.51, 0.0, 31.96], [1.61, 2.21, 32.02], [6.49, 2.21, 29.41], [1.61, 0.03, 29.81], [6.51, 4.41, 41.36], [1.63, 6.61, 41.11], [6.51, 6.62, 39.02], [1.62, 4.41, 38.96], [6.51, 4.41, 36.66], [1.62, 6.62, 36.66], [6.52, 6.62, 34.34], [1.61, 4.4, 34.34], [6.51, 4.41, 31.96], [1.61, 6.61, 32.01], [0.01, 6.61, 29.41], [1.61, 4.38, 29.81], [3.25, 0.01, 41.36], [4.89, 2.21, 41.11], [3.25, 2.21, 39.02], [4.88, 0.0, 38.96], [3.25, 0.01, 36.66], [4.88, 2.21, 36.66], [3.25, 2.21, 34.37], [4.88, 8.81, 34.34], [3.25, 0.0, 32.07], [4.89, 2.21, 32.01], [3.15, 2.2, 29.9], [4.89, 8.78, 29.81], [3.25, 4.41, 41.36], [4.89, 6.61, 41.11], [3.25, 6.62, 39.02], [4.88, 4.41, 38.96], [3.25, 4.41, 36.66], [4.88, 6.62, 36.66], [3.25, 6.62, 34.37], [4.89, 4.42, 34.34], [3.25, 4.41, 32.07], [4.89, 6.62, 32.02], [3.35, 6.61, 29.9], [4.89, 4.44, 29.81]], "relaxed_positions_A": [[4.48, 5.33, 6.64], [4.48, 7.89, 6.64], [2.04, 3.49, 6.64], [2.04, 0.92, 6.64], [6.52, 0.0, 6.97], [0.0, 4.41, 6.97], [1.79, 2.2, 7.21], [4.73, 6.61, 7.2], [0.22, 2.2, 7.38], [6.3, 6.61, 7.38], [3.26, 0.0, 8.43], [3.26, 4.41, 8.44], [0.53, 6.61, 8.68], [5.99, 2.2, 8.68], [4.06, 6.61, 8.58], [2.46, 2.2, 8.58], [1.22, 7.89, 8.68], [5.3, 0.93, 8.67], [5.3, 3.49, 8.67], [1.22, 5.34, 8.68], [6.16, 6.61, 9.85], [0.36, 2.2, 9.85], [4.64, 6.61, 9.98], [1.88, 2.2, 9.98], [6.52, 8.82, 10.6], [0.0, 4.41, 10.6], [2.23, 3.45, 10.6], [2.22, 0.96, 10.6], [4.29, 5.37, 10.6], [4.29, 7.85, 10.6], [1.03, 5.36, 12.3], [1.03, 7.86, 12.3], [5.49, 3.45, 12.3], [5.49, 0.95, 12.3], [3.26, 0.0, 12.36], [3.26, 4.41, 12.36], [5.13, 2.2, 12.92], [1.39, 6.61, 12.92], [3.63, 2.2, 13.05], [2.89, 6.61, 13.05], [0.0, 0.0, 14.28], [0.0, 4.41, 14.28], [3.76, 6.61, 14.28], [2.76, 2.2, 14.28], [0.77, 6.61, 14.28], [5.75, 2.2, 14.28], [4.47, 7.88, 14.28], [2.05, 0.94, 14.28], [2.05, 3.47, 14.28], [4.47, 5.34, 14.28], [2.89, 6.61, 15.51], [3.63, 2.2, 15.51], [1.39, 6.61, 15.65], [5.13, 2.2, 15.65], [3.26, 0.0, 16.21], [3.26, 4.41, 16.21], [5.49, 3.45, 16.27], [5.49, 0.95, 16.27], [1.03, 5.36, 16.27], [1.03, 7.86, 16.27], [4.29, 5.36, 17.95], [4.29, 7.86, 17.95], [2.23, 3.45, 17.95], [2.23, 0.95, 17.95], [0.0, 0.0, 18.01], [0.0, 4.41, 18.01], [1.87, 2.2, 18.57], [4.65, 6.61, 18.57], [0.37, 2.2, 18.71], [6.15, 6.61, 18.71], [3.26, 0.0, 19.94], [3.26, 4.41, 19.94], [0.5, 6.61, 19.94], [6.02, 2.2, 19.94], [4.03, 6.61, 19.94], [2.49, 2.2, 19.94], [1.21, 7.88, 19.94], [5.31, 0.94, 19.94], [5.31, 3.47, 19.94], [1.21, 5.34, 19.94], [6.15, 6.61, 21.17], [0.37, 2.2, 21.17], [4.65, 6.61, 21.3], [1.87, 2.2, 21.3], [0.0, 0.0, 21.87], [0.0, 4.41, 21.87], [2.23, 3.45, 21.92], [2.23, 0.95, 21.92], [4.29, 5.36, 21.92], [4.29, 7.86, 21.92], [1.04, 5.36, 23.61], [1.04, 7.86, 23.61], [5.48, 3.45, 23.61], [5.48, 0.96, 23.61], [3.26, 8.82, 23.66], [3.26, 4.41, 23.66], [5.12, 2.2, 24.21], [1.39, 6.61, 24.22], [3.62, 2.2, 24.36], [2.9, 6.61, 24.36], [-0.0, 0.0, 25.67], [6.52, 4.41, 25.67], [3.77, 6.61, 25.58], [2.75, 2.2, 25.58], [0.78, 6.61, 25.59], [5.74, 2.2, 25.58], [4.47, 7.88, 25.58], [2.05, 0.94, 25.58], [2.05, 3.47, 25.58], [4.47, 5.35, 25.58], [2.88, 6.61, 26.83], [3.64, 2.2, 26.83], [1.39, 6.61, 26.94], [5.13, 2.2, 26.93], [3.26, 8.82, 27.45], [3.26, 4.41, 27.45], [5.56, 3.4, 27.6], [5.56, 1.0, 27.61], [0.96, 5.41, 27.61], [0.96, 7.81, 27.61], [6.52, 0.0, 41.37], [1.63, 2.2, 41.12], [6.52, 2.21, 39.03], [1.62, 0.0, 38.97], [6.51, 0.0, 36.66], [1.62, 2.21, 36.66], [6.51, 2.21, 34.35], [1.62, 0.01, 34.36], [6.51, 0.0, 31.97], [1.6, 2.21, 32.05], [6.45, 2.21, 29.38], [1.63, 0.01, 29.85], [6.52, 4.41, 41.37], [1.63, 6.61, 41.12], [6.52, 6.61, 39.03], [1.62, 4.41, 38.97], [6.51, 4.41, 36.66], [1.62, 6.61, 36.66], [6.52, 6.61, 34.35], [1.62, 4.4, 34.36], [6.51, 4.41, 31.97], [1.61, 6.61, 32.07], [0.06, 6.61, 29.39], [1.63, 4.4, 29.85], [3.26, 0.0, 41.37], [4.89, 2.2, 41.12], [3.26, 2.21, 39.03], [4.88, 0.0, 38.97], [3.25, 0.0, 36.66], [4.88, 2.21, 36.66], [3.26, 2.21, 34.39], [4.89, 8.81, 34.36], [3.25, 0.0, 32.11], [4.9, 2.21, 32.07], [3.13, 2.21, 29.93], [4.87, 8.81, 29.85], [3.26, 4.41, 41.37], [4.89, 6.61, 41.12], [3.26, 6.61, 39.03], [4.88, 4.41, 38.97], [3.25, 4.41, 36.66], [4.88, 6.61, 36.66], [3.25, 6.61, 34.39], [4.89, 4.42, 34.36], [3.25, 4.41, 32.11], [4.91, 6.61, 32.05], [3.38, 6.61, 29.93], [4.87, 4.42, 29.85]], "largest_force_eV_per_A": 0.067}, "run_times": ["structure search with the learned potential PET-MAD and D3 (168 atoms): 390 s on 16 vCPUs (AMD EPYC).", "r²SCAN+rVV10 potentials and edges of a bulk crystal in our DFT code (30 atoms): 10 s on 16 vCPUs (Intel Xeon).", "HSE06 band edges of a bulk crystal in our DFT code (30 atoms): 8 s on 60 vCPUs (AMD EPYC).", "r²SCAN+rVV10 relaxation of a slab in our DFT code, 3 runs (48 to 168 atoms): 105 to 825 s each on 16 vCPUs (AMD EPYC).", "r²SCAN+rVV10 single point of a slab in our DFT code (168 atoms): 234 s on 60 vCPUs (AMD EPYC).", "r²SCAN+rVV10 single point of a slab in our DFT code, 2 runs (48 to 120 atoms): 74 to 82 s each on 16 vCPUs (AMD EPYC)."]}